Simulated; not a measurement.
{"series": "Adsorption of Ta(NtBu)(NEt2)3 on layered materials", "what_changes": "the material", "about": "These values are gathered from the members' own records, and the series may have further members that aren't given here. A pair of members is compared in the methods that have both. The methods disagree on it if two put it in opposite orders, each by more than any stated margin, and it's otherwise too close to tell if one is within that margin. Signs are counted likewise. A percentage is null where the mean size is within the margin. Agreement between methods doesn't show that they're right.", "quantities": [{"quantity": "adsorption energy, in eV", "methods_and_checks": ["Plane-wave PAW DFT, with one adsorbate in a periodic slab's cell. A learned potential proposed the poses, r²SCAN+rVV10 relaxed the best, and the other functionals took its lowest structure, which they relaxed again on metals and left as it was elsewhere, so another form may be lower in them. Each value is for the lowest structure found in which the adsorbate stays whole, counted from the clean slab and the free adsorbate, and is negative for binding. A member that reacted in every start, or in effect in its lowest structure, is missing. Reactions weren't searched for and no barrier was calculated, so a member with no remark on a lower product may be only metastable too. Members can also differ in their cell, as each one's coverage shows, and unlike surfaces in their slab's thickness and in how fully they're ended."], "members": [{"member": "a free sheet of graphene", "note": "0.7 per nm²; no bond to the surface; its class is unchecked against measurements", "r²SCAN+rVV10": -0.97, "rev-vdW-DF2": -0.94, "RPBE-D3": -0.96}, {"member": "a free monolayer of h-BN", "note": "0.7 per nm²; no bond to the surface; its class is unchecked against measurements", "r²SCAN+rVV10": -0.97, "rev-vdW-DF2": -0.93, "RPBE-D3": -0.95, "HSE06-D3": -1.06, "ωB97M-V": -1.16}, {"member": "a free monolayer of MoS₂", "note": "0.7 per nm²; no bond to the surface; its class is unchecked against measurements", "r²SCAN+rVV10": -1.03, "rev-vdW-DF2": -0.99, "RPBE-D3": -1.13, "HSE06-D3": -1.45, "ωB97M-V": -1.26}, {"member": "a free monolayer of WS₂", "note": "0.7 per nm²; no bond to the surface; its class is unchecked against measurements", "r²SCAN+rVV10": -1.03, "rev-vdW-DF2": -0.98, "RPBE-D3": -1.18, "HSE06-D3": -1.52, "ωB97M-V": -1.26}, {"member": "a free monolayer of WSe₂", "note": "0.7 per nm²; no bond to the surface; its class is unchecked against measurements", "r²SCAN+rVV10": -1.01, "rev-vdW-DF2": -0.92, "RPBE-D3": -1.18, "HSE06-D3": -1.54, "ωB97M-V": -1.24}], "agreement": {"margin": 0.05, "all methods": {"on_each_member's_sign": {"agree": 5, "disagree": 0}, "on_each_pair's_order": {"agree": 1, "disagree": 1, "too_close_to_tell": 8}}, "rev-vdW-DF2 against r²SCAN+rVV10": {"on_each_member's_sign": {"agree": 5, "disagree": 0}, "on_each_pair's_order": {"agree": 1, "disagree": 0, "too_close_to_tell": 9}, "mean_difference": 0.05, "mean_absolute_difference_as_percent_of_the_mean_size": 5.0, "mean_absolute_difference_in_changes_between_members_as_percent_of_their_mean_size": null}, "RPBE-D3 against r²SCAN+rVV10": {"on_each_member's_sign": {"agree": 5, "disagree": 0}, "on_each_pair's_order": {"agree": 4, "disagree": 0, "too_close_to_tell": 6}, "mean_difference": -0.078, "mean_absolute_difference_as_percent_of_the_mean_size": 9.0, "mean_absolute_difference_in_changes_between_members_as_percent_of_their_mean_size": null}, "HSE06-D3 against r²SCAN+rVV10": {"on_each_member's_sign": {"agree": 4, "disagree": 0}, "on_each_pair's_order": {"agree": 2, "disagree": 0, "too_close_to_tell": 4}, "mean_difference": -0.383, "mean_absolute_difference_as_percent_of_the_mean_size": 37.9, "mean_absolute_difference_in_changes_between_members_as_percent_of_their_mean_size": null}, "ωB97M-V against r²SCAN+rVV10": {"on_each_member's_sign": {"agree": 4, "disagree": 0}, "on_each_pair's_order": {"agree": 2, "disagree": 0, "too_close_to_tell": 4}, "mean_difference": -0.22, "mean_absolute_difference_as_percent_of_the_mean_size": 21.8, "mean_absolute_difference_in_changes_between_members_as_percent_of_their_mean_size": null}}}]}